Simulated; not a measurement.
{"formula": "SrAlB3O7", "space_group": "Cmme", "property": "lattice thermal conductivity", "of": {"temperature_K": 600}, "method": {"name": "the phonons' Boltzmann equation with three-phonon, four-phonon and isotope scattering, and wave-like tunnelling between branches, on forces from r²SCAN", "program": "The DFT code, phono3py 4.13 and FourPhonon 1.3, with our own scripts for the force constants", "known_error": "In our test of r²SCAN near 300 K on 44 crystals that are bonded in three dimensions, it lay typically 13% above single crystals' measured values and 50% above polycrystals', and one in ten was off by a factor of 2."}, "notes": ["The crystal is taken as perfectly ordered, and any mixing of its elements on one kind of site, as in a solid solution, would usually lower the conductivity, and greatly if their masses differ widely.", "The conductivity is a mean over directions, for the perfect lattice as it is at 0 K, whether or not that survives to this temperature.", "The force constants were fitted to the forces in 58 randomly displaced supercells, with Born charges found by perturbation theory with r²SCAN.", "The strongest bonds set the cubic forces' share, which says little of a loosely held atom.", "The carriers' medians are weighted by the heat that each mode carries, and that of the free path needn't be the product of the other two. These medians follow whichever modes still carry the heat, so more scattering can raise them.", "Branches are counted from the lowest at each wavevector.", "The phonons' mesh has 270 wavevectors, and a listed mode's share of the heat is that of all its equivalent wavevectors together. The modes nearest Γ also stand for the longer waves that the mesh misses, so their shares, and those of the lowest frequencies, depend on the mesh.", "Tunnelling between branches is in the conductivity, and is left out of the shares of the heat and of the medians.", "Wavevectors q are in the reciprocal axes of the conventional cell. After ≡ comes the shortest equivalent one.", "The remaining notes are on the crystal's structure and ground state.", "The gap in r²SCAN is typically 20 to 30% too narrow, by our tests."], "structure": {"cell": {"a": 8.089, "b": 11.849, "c": 4.41}, "sites": [["Sr", "4e", 0.25, 0.25, 0], ["Al", "4c", 0, 0, 0], ["B", "4b", 0.25, 0, 0.5], ["B", "8m", 0, 0.1353, 0.4629], ["O", "4g", 0, 0.25, 0.3462], ["O", "8m", 0, 0.1282, 0.7779], ["O", "16o", 0.145, 0.072, 0.304]], "relaxed_in": "r²SCAN", "starting_structure": "a guess, made by putting other elements into another crystal's structure, and relaxing or resizing it with learned potentials"}, "values": {"conductivity_W_per_m_K": 6.3, "conductivity_by_axis_W_per_m_K": {"a": 6.2, "b": 6.8, "c": 5.8}, "isotopically_pure_conductivity_W_per_m_K": 6.3, "conductivity_in_100_nm_grains_W_per_m_K": 5.1, "conductivity_by_axis_within_one_100_nm_grain_W_per_m_K": {"a": 5.3, "b": 5.6, "c": 4.6}, "frequency_below_which_heat_is_carried_in_100_nm_grains_cm-1": {"50%": 188, "90%": 669}, "percent_of_heat_by_the_lowest_three_branches_in_100_nm_grains": 38, "lattice_thermal_diffusivity_mm2_per_s": 1.6, "isochoric_heat_capacity_MJ_per_m3_K": 3.89, "heat_carriers": {"median_free_path_nm": 7.9, "median_speed_km_per_s": 4.2, "median_lifetime_ps": 2.9, "percent_of_heat_capacity_that_carries_half_the_heat": 0.9}, "frequency_below_which_heat_is_carried_cm-1": {"50%": 119, "90%": 578}, "percent_of_heat_by_frequency_cm-1": {"0 to 100": 45, "100 to 200": 16, "200 to 300": 14, "300 to 400": 5, "400 to 500": 6, "500 to 600": 5, "600 to 700": 3, "700 to 800": 2, "over 800": 4}, "percent_of_heat_by_branch": {"1": 13, "2": 22, "3": 15, "4": 5, "5": 2, "6": 2, "7 to 72": 42}, "modes_that_carry_the_most_heat": [{"branch": 3, "at": "q = (0, 1/3, 0)", "equivalent_wavevectors": 2, "frequency_cm-1": 97, "speed_km_per_s": 9.3, "lifetime_ps": 9.9, "percent_of_heat": 4.9}, {"branch": 3, "at": "q = (0, 0, 1/9)", "equivalent_wavevectors": 2, "frequency_cm-1": 80, "speed_km_per_s": 8.5, "lifetime_ps": 12, "percent_of_heat": 4.5}, {"branch": 2, "at": "q = (1/5, 0, 1/9)", "equivalent_wavevectors": 4, "frequency_cm-1": 68, "speed_km_per_s": 5.0, "lifetime_ps": 16, "percent_of_heat": 3.5}, {"branch": 2, "at": "q = (0, 1/3, 1/9)", "equivalent_wavevectors": 4, "frequency_cm-1": 76, "speed_km_per_s": 5.2, "lifetime_ps": 13, "percent_of_heat": 3.2}, {"branch": 2, "at": "q = (1/5, 1/3, 0)", "equivalent_wavevectors": 4, "frequency_cm-1": 70, "speed_km_per_s": 4.8, "lifetime_ps": 14, "percent_of_heat": 2.8}, {"branch": 2, "at": "q = (0, 1/3, 0)", "equivalent_wavevectors": 2, "frequency_cm-1": 53, "speed_km_per_s": 5.3, "lifetime_ps": 14, "percent_of_heat": 2.2}, {"branch": 3, "at": "q = (1/5, 0, 0)", "equivalent_wavevectors": 2, "frequency_cm-1": 74, "speed_km_per_s": 8.1, "lifetime_ps": 6.9, "percent_of_heat": 2.2}, {"branch": 1, "at": "q = (1/5, 0, 1/9)", "equivalent_wavevectors": 4, "frequency_cm-1": 66, "speed_km_per_s": 5.3, "lifetime_ps": 8.9, "percent_of_heat": 2.1}], "heat_capacity_weighted_anharmonic_linewidth_percent_of_frequency": 2.6, "cubic_forces_at_classical_thermal_displacements_percent_of_harmonic": 15, "four_phonon_percent_of_heat_carrying_phonons_scattering": 10, "tunnelling_percent_of_conductivity": 18}, "ground_state": {"method": "r²SCAN", "program": "dft", "energy_above_hull_meV_per_atom": 0, "magnetic_order": "none"}, "notes_on_the_results": {"notes": ["The conductivity would be 11% higher without four-phonon scattering, and unchanged in the relaxation-time approximation.", "Our own correction for the longest sound waves, which phono3py's mesh samples poorly, gives 13% of the conductivity.", "The grains' walls are taken to scatter every phonon. The conductivity in grains includes 1.1 W/(m K) of tunnelling, which was calculated again with the walls' scattering added to the modes' widths. The values by axis within one grain include tunnelling.", "Tunnelling isn't calculated again for the mean values without four-phonon scattering and with one isotope of each element, but is held at 1.1 W/(m K).", "By the fitted force constants, the lowest optical mode at Γ is 105 cm⁻¹, moving the atoms mostly along c, with 93% of its kinetic energy on Sr; and the lowest mode of the waves that double the cell, at the zone-boundary point q = (1, 0, 0) ≡ (0, 1, 0), is 98 cm⁻¹, with 99% of its kinetic energy on Sr. A mode can be low because its atoms are heavy, so these shares needn't show which atom is held most loosely.", "A separate calculation of its harmonic spectrum, by frozen waves, found no imaginary mode at its own wavevectors."]}, "run_times": {"this_property": ["Drawing of randomly displaced supercells: 2 s on 4 vCPUs (AMD EPYC).", "r²SCAN single point, 62 runs: from 7 s (96 atoms, 4 k-points) to 28 s (120 atoms, 2×2×2 k-mesh) on 16 vCPUs (AMD EPYC), summing to 12 min.", "r²SCAN DFPT permittivity and Born charges with their ground state (24 atoms, 54 k-points, further k-points of its own for the field's response): 12 s on 16 vCPUs (AMD EPYC).", "phono3py and FourPhonon, phonon Boltzmann transport with three-phonon scattering and randomly sampled four-phonon processes, after a fit of force constants to given forces (24 atoms, 270 three-phonon q-points): 4.2 min on 16 vCPUs (Intel Xeon).", "Together these used 4.4 vCPU-hours."]}}